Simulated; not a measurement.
{"material": "P6₃/mmc GaSe(0001) on P4₂/mnm SnO₂(100)", "family": "junctions of semiconductors and insulators", "design": {"substrate": "SnO2", "film": "GaSe P6_3/mmc", "fit": 1}, "method": "One abrupt interface between two stoichiometric slabs in vacuum, at 0 K, with the film strained to the substrate. Indices are on the axes of each space group's standard setting. Each crystal was relaxed beforehand in r²SCAN+rVV10 in VASP. The learned potential PET-MAD ranked its faces and endings, and with D3 chose the arrangement, and but for magnetic metals and some other magnets set the film's thinning and inner displacements and each slab's far face, which DFT holds as they are. r²SCAN+rVV10 in our DFT code (PAW, 480 eV, dipole correction) relaxed up to 6 Å on each side of the interface, and the same atoms of each slab alone, for up to three pairs of endings. The values are those of the pair with the highest work of separation less the cost of its two cuts, which is the potential's less what the bare slabs gain in DFT. Band edges are those of the unstrained bulk crystals in HSE06, plus any spin–orbit shift from r²SCAN in VASP, lined up by the atoms' potentials in each slab's middle, and followed to the interface along any field there.", "check_against_measurements": {"summary": "The valence offsets were compared with published measurements on 103 pairs, whatever face was measured, and the conduction offsets on 40, many of them derived from measured gaps. They were 0.91 and 0.93 eV off (root mean square). Half of the valence offsets were within 0.38 eV, but 19 missed by over 1 eV, and the worst by 3.9 eV. Sorted afterwards, those with a face that is said to be made neutral by a partly filled plane, or with a warning of a field, did no better than predicting no change, and those with a gap of over 6 eV were about 1.2 eV off. The work and the dipole are unchecked. About a fifth of the library was added after this comparison: most of its magnets, ordered alloys and semimetals, every crystal of over 24 atoms, and those with Pr, Nd or a noble gas.", "properties": {"valence offset": {"bar": "missed, with a mean error in a change of 0.92 eV, against a bar of 0.35 and 1.76 for predicting no change", "least_change_taken_as_resolved": "0.95 eV"}, "conduction offset": {"bar": "missed, with a mean error in a change of 0.70 eV, against a bar of 0.35 and 1.42 for predicting no change", "least_change_taken_as_resolved": "0.95 eV"}}}, "warnings": ["Nothing tests how far the two crystals would react in time, or whether this interface could be grown. Other faces, endings or oxygen contents can give very different values."], "caution": "Some of these results are doubtful; see the notes after them.", "substrate": {"formula": "SnO2", "space_group": "P4_2/mnm", "lattice_lengths_A": [4.752, 4.752, 3.205], "face": "(100)", "cells_in_the_ending": 1, "outer_planes_before_relaxing": "O, Sn at 0.9 Å, O at 1.8 Å, O at 2.4 Å", "on_the_relaxed_bare_face": "each element's outermost atom lies at a depth of 0.0 Å for O and 1.0 Å for Sn", "hse06_gap_eV": 2.85, "r2scan_rvv10_gap_without_spin_orbit_coupling_eV": 1.75, "spin_orbit_coupling_included": true, "bare_ionisation_energy_eV": 9.29, "bare_electron_affinity_eV": 6.43}, "film": {"formula": "GaSe", "space_group": "P6_3/mmc", "lattice_lengths_A": [3.757, 3.757, 16.024], "face": "(0001)", "cells_in_the_ending": 1, "outer_planes_before_relaxing": "Se, Ga at 1.2 Å", "on_the_relaxed_bare_face": "each element's outermost atom lies at a depth of 0.0 Å for Se and 1.2 Å for Ga", "note": "The lattice lengths are the unstrained crystal's, and the bare levels the strained film's.", "hse06_gap_eV": 1.79, "r2scan_rvv10_gap_without_spin_orbit_coupling_eV": 1.41, "spin_orbit_coupling_included": true, "bare_ionisation_energy_eV": 5.43, "bare_electron_affinity_eV": 3.64}, "fit": "5 cells of GaSe(0001) on 4 of SnO₂(100), with [1-100] along [001], in 60.9 Å² and 156 atoms; the film is strained by +1.2% and −1.5% in the plane and +0.3% along its normal", "values": {"valence_offset_eV": 3.05, "conduction_offset_eV": 1.99, "work_of_separation_J_per_m2": 0.32, "shortest_distance_across_A": 3.09, "interface_dipole_eV": -0.8, "alignment": "a broken gap (type III), with the lower conduction edge in SnO₂ and the higher valence edge in GaSe"}, "standard_errors": {"valence_offset_eV": 0.2, "conduction_offset_eV": 0.2, "interface_dipole_eV": 0.2}, "definitions": {"valence_offset_eV": "The film's valence edge less the substrate's.", "conduction_offset_eV": "The film's conduction edge less the substrate's.", "work_of_separation_J_per_m2": "The energy to part the interface into two relaxed slabs, with the film still strained.", "shortest_distance_across_A": "The shortest distance between an atom of the substrate and one of the film.", "interface_dipole_eV": "How far joining raises the film's levels against the substrate's, from where a common vacuum level puts them.", "standard_errors": "Rough allowances for tied endings, a field in a slab, charge in r²SCAN's bands or a semimetal's gap on the k-mesh. They aren't statistical, and leave out the method's own error."}, "search": ["the learned potential PET-MAD, with D3's dispersion, relaxed 32 placings, and has a work of separation of 0.38 J/m² for this one", "SnO₂ ends, before relaxing and in one cell of its face, in O, Sn at 0.9 Å, O at 1.8 Å, O at 2.4 Å", "GaSe ends, before relaxing and in one cell of its face, in Se, Ga at 1.2 Å"], "other_endings": [], "bonding": "shortest distance across 3.09 Å (Se–O, the film's atom first); contacts within 1.17 times their covalent radii and 0.7 Å of both atoms' shortest: none", "structure": {"cell_A": [[-6.41, 0.0, 0.0], [-3.205, -9.504, 0.0], [0.0, 0.0, 56.0]], "symbols": "O Sn O O Sn O O Sn O O Sn O O Sn O O Sn O O Sn O O Sn O O Sn O O Sn O O Sn O O Sn O O Sn O O Sn O O Sn O O Sn O O Sn O O Sn O O Sn O O Sn O O Sn O O Sn O O Sn O O Sn O O Sn O O Sn O O Sn O O Sn O O Sn O O Sn O O Sn O O Sn O Se Ga Ga Se Se Ga Ga Se Se Ga Ga Se Se Ga Ga Se Se Ga Ga Se Se Ga Ga Se Se Ga Ga Se Se Ga Ga Se Se Ga Ga Se Se Ga Ga Se Se Ga Ga Se Se Ga Ga Se Se Ga Ga Se Se Ga Ga Se Se Ga Ga Se", "substrate_atoms": 96, "positions_from_the_learned_potential_A": [[-6.41, -3.03, 6.9], [-4.81, -2.43, 7.93], [-6.41, -1.33, 8.79], [-4.81, -3.78, 9.45], [-6.41, -4.75, 10.33], [-4.81, -0.93, 11.24], [-6.41, -3.3, 11.79], [-4.81, -2.38, 12.71], [-6.41, -1.45, 13.63], [-4.81, -3.83, 14.16], [-6.41, -4.75, 15.08], [-4.81, -0.92, 16.01], [-6.41, -3.3, 16.54], [-4.81, -2.38, 17.46], [-6.41, -1.45, 18.38], [-4.81, -3.83, 18.91], [-6.41, -4.75, 19.83], [-4.81, -0.91, 20.77], [-6.41, -3.31, 21.31], [-4.81, -2.37, 22.2], [-6.41, -1.42, 23.12], [-4.8, -3.71, 23.75], [-6.41, -4.8, 24.6], [-4.81, -0.61, 25.68], [-3.21, -3.03, 6.9], [-1.6, -2.43, 7.93], [-3.2, -1.33, 8.79], [-1.6, -3.78, 9.45], [-3.21, -4.75, 10.33], [-1.6, -0.93, 11.24], [-3.2, -3.3, 11.79], [-1.6, -2.38, 12.71], [-3.2, -1.45, 13.63], [-1.6, -3.83, 14.16], [-3.2, -4.75, 15.08], [-1.6, -0.92, 16.01], [-3.2, -3.3, 16.54], [-1.6, -2.38, 17.46], [-3.2, -1.45, 18.38], [-1.6, -3.83, 18.91], [-3.2, -4.75, 19.83], [-1.6, -0.91, 20.77], [-3.21, -3.31, 21.31], [-1.6, -2.37, 22.2], [-3.21, -1.42, 23.13], [-1.6, -3.71, 23.75], [-3.2, -4.8, 24.6], [-1.6, -0.61, 25.69], [-6.41, -7.78, 6.9], [-4.81, -7.18, 7.93], [-6.41, -6.08, 8.79], [-4.81, -8.53, 9.45], [-6.41, -9.5, 10.33], [-4.81, -5.68, 11.24], [-6.41, -8.05, 11.79], [-4.81, -7.13, 12.71], [-6.41, -6.2, 13.63], [-4.81, -8.58, 14.16], [-3.2, 0.0, 15.08], [-4.81, -5.68, 16.01], [-6.41, -8.05, 16.54], [-4.81, -7.13, 17.46], [-6.41, -6.2, 18.38], [-4.81, -8.58, 18.91], [-3.2, 0.0, 19.83], [-4.81, -5.67, 20.77], [-6.41, -8.06, 21.31], [-4.81, -7.12, 22.2], [-6.41, -6.17, 23.12], [-4.81, -8.46, 23.75], [-3.2, -0.05, 24.6], [-4.81, -5.36, 25.68], [-3.21, -7.78, 6.9], [-8.01, -7.18, 7.93], [-3.2, -6.08, 8.79], [-8.01, -8.53, 9.45], [-3.21, -9.5, 10.33], [-8.01, -5.68, 11.24], [-3.2, -8.05, 11.79], [-8.01, -7.13, 12.71], [-3.2, -6.2, 13.63], [-8.01, -8.58, 14.16], [0.0, 0.0, 15.08], [-8.01, -5.68, 16.01], [-3.2, -8.05, 16.54], [-8.01, -7.13, 17.46], [-3.2, -6.2, 18.38], [-8.01, -8.58, 18.91], [0.0, 0.0, 19.83], [-8.01, -5.67, 20.77], [-3.2, -8.06, 21.32], [-8.01, -7.12, 22.2], [-3.2, -6.18, 23.13], [-8.01, -8.46, 23.75], [-6.41, -0.04, 24.6], [-8.0, -5.35, 25.69], [-3.21, -8.63, 49.1], [-5.36, -1.03, 47.94], [-5.35, -1.03, 45.5], [-3.2, -8.63, 44.34], [-5.36, -1.03, 41.06], [-3.2, -8.64, 39.89], [-3.2, -8.63, 37.46], [-5.36, -1.03, 36.3], [-3.19, -8.63, 33.02], [-5.35, -1.03, 31.84], [-5.35, -1.03, 29.39], [-3.2, -8.62, 28.28], [-3.21, -1.03, 49.1], [-2.15, -2.93, 47.94], [-2.15, -2.93, 45.5], [-3.2, -1.03, 44.34], [-2.15, -2.93, 41.06], [-3.2, -1.03, 39.89], [-3.2, -1.03, 37.46], [-2.15, -2.93, 36.3], [-3.19, -1.03, 33.02], [-2.14, -2.93, 31.86], [-2.13, -2.92, 29.43], [-3.19, -1.03, 28.3], [-3.21, -4.83, 49.1], [-8.56, -6.73, 47.94], [-8.56, -6.73, 45.5], [-3.2, -4.83, 44.34], [-8.56, -6.74, 41.06], [-3.2, -4.83, 39.89], [-3.2, -4.83, 37.46], [-8.56, -6.73, 36.3], [-3.19, -4.83, 33.02], [-8.55, -6.74, 31.85], [-8.54, -6.73, 29.41], [-3.19, -4.82, 28.32], [-6.41, -2.93, 49.1], [-5.36, -4.83, 47.94], [-5.35, -4.83, 45.5], [-6.4, -2.93, 44.34], [-5.36, -4.83, 41.06], [-6.41, -2.93, 39.89], [-6.41, -2.93, 37.46], [-5.36, -4.83, 36.3], [-6.4, -2.93, 33.02], [-5.36, -4.83, 31.84], [-5.36, -4.83, 29.39], [-6.4, -2.93, 28.24], [-6.41, -6.73, 49.1], [-5.36, -8.63, 47.94], [-5.35, -8.63, 45.5], [-6.4, -6.73, 44.34], [-5.36, -8.64, 41.06], [-6.41, -6.74, 39.89], [-6.41, -6.73, 37.46], [-5.36, -8.63, 36.3], [-6.4, -6.73, 33.02], [-5.35, -8.63, 31.85], [-5.35, -8.62, 29.41], [-6.4, -6.74, 28.25]], "relaxed_positions_A": [[-6.41, -3.03, 6.9], [-4.81, -2.43, 7.93], [-6.41, -1.33, 8.79], [-4.81, -3.78, 9.45], [-6.41, -4.75, 10.33], [-4.81, -0.93, 11.24], [-6.41, -3.3, 11.79], [-4.81, -2.38, 12.71], [-6.41, -1.45, 13.63], [-4.81, -3.83, 14.16], [-6.41, -4.75, 15.08], [-4.81, -0.92, 16.01], [-6.41, -3.3, 16.54], [-4.81, -2.38, 17.46], [-6.41, -1.45, 18.38], [-4.81, -3.83, 18.91], [-6.41, -4.75, 19.83], [-4.81, -0.93, 20.75], [-6.41, -3.31, 21.3], [-4.81, -2.37, 22.21], [-6.41, -1.4, 23.09], [-4.8, -3.69, 23.76], [-6.41, -4.8, 24.6], [-4.8, -0.69, 25.63], [-3.21, -3.03, 6.9], [-1.6, -2.43, 7.93], [-3.2, -1.33, 8.79], [-1.6, -3.78, 9.45], [-3.21, -4.75, 10.33], [-1.6, -0.93, 11.24], [-3.2, -3.3, 11.79], [-1.6, -2.38, 12.71], [-3.2, -1.45, 13.63], [-1.6, -3.83, 14.16], [-3.2, -4.75, 15.08], [-1.6, -0.92, 16.01], [-3.2, -3.3, 16.54], [-1.6, -2.38, 17.46], [-3.2, -1.45, 18.38], [-1.6, -3.83, 18.91], [-3.2, -4.75, 19.83], [-1.6, -0.93, 20.75], [-3.2, -3.31, 21.3], [-1.6, -2.37, 22.21], [-3.2, -1.4, 23.09], [-1.6, -3.7, 23.76], [-3.2, -4.81, 24.61], [-1.6, -0.69, 25.63], [-6.41, -7.78, 6.9], [-4.81, -7.18, 7.93], [-6.41, -6.08, 8.79], [-4.81, -8.53, 9.45], [-6.41, -9.5, 10.33], [-4.81, -5.68, 11.24], [-6.41, -8.05, 11.79], [-4.81, -7.13, 12.71], [-6.41, -6.2, 13.63], [-4.81, -8.58, 14.16], [-3.2, 0.0, 15.08], [-4.81, -5.68, 16.01], [-6.41, -8.05, 16.54], [-4.81, -7.13, 17.46], [-6.41, -6.2, 18.38], [-4.81, -8.58, 18.91], [-3.2, 0.0, 19.83], [-4.81, -5.68, 20.75], [-6.41, -8.06, 21.3], [-4.81, -7.12, 22.21], [-6.41, -6.15, 23.08], [-4.81, -8.45, 23.76], [-3.2, -0.06, 24.6], [-4.81, -5.45, 25.63], [-3.21, -7.78, 6.9], [-8.01, -7.18, 7.93], [-3.2, -6.08, 8.79], [-8.01, -8.53, 9.45], [-3.21, -9.5, 10.33], [-8.01, -5.68, 11.24], [-3.2, -8.05, 11.79], [-8.01, -7.13, 12.71], [-3.2, -6.2, 13.63], [-8.01, -8.58, 14.16], [0.0, 0.0, 15.08], [-8.01, -5.68, 16.01], [-3.2, -8.05, 16.54], [-8.01, -7.13, 17.46], [-3.2, -6.2, 18.38], [-8.01, -8.58, 18.91], [0.0, 0.0, 19.83], [-8.01, -5.68, 20.75], [-3.2, -8.06, 21.3], [-8.01, -7.12, 22.21], [-3.2, -6.15, 23.09], [-8.01, -8.45, 23.76], [-6.41, -0.05, 24.61], [-8.0, -5.44, 25.63], [-3.21, -8.63, 49.04], [-5.36, -1.03, 47.88], [-5.36, -1.03, 45.44], [-3.2, -8.63, 44.28], [-5.36, -1.03, 41.0], [-3.21, -8.64, 39.83], [-3.21, -8.63, 37.4], [-5.36, -1.03, 36.24], [-3.2, -8.63, 32.96], [-5.36, -1.03, 31.79], [-5.36, -1.03, 29.34], [-3.2, -8.62, 28.2], [-3.21, -1.03, 49.04], [-2.16, -2.93, 47.88], [-2.15, -2.93, 45.44], [-3.2, -1.03, 44.28], [-2.16, -2.93, 41.0], [-3.21, -1.03, 39.83], [-3.21, -1.03, 37.4], [-2.16, -2.93, 36.24], [-3.2, -1.03, 32.96], [-2.14, -2.93, 31.81], [-2.13, -2.93, 29.39], [-3.19, -1.04, 28.25], [-3.21, -4.83, 49.04], [-8.57, -6.73, 47.88], [-8.56, -6.73, 45.44], [-3.2, -4.83, 44.28], [-8.57, -6.73, 41.0], [-3.21, -4.83, 39.83], [-3.21, -4.83, 37.4], [-8.57, -6.73, 36.24], [-3.2, -4.83, 32.96], [-8.56, -6.73, 31.8], [-8.54, -6.73, 29.36], [-3.2, -4.81, 28.26], [-6.41, -2.93, 49.04], [-5.36, -4.83, 47.88], [-5.36, -4.83, 45.44], [-6.41, -2.93, 44.28], [-5.36, -4.83, 41.0], [-6.41, -2.93, 39.83], [-6.41, -2.93, 37.4], [-5.36, -4.83, 36.24], [-6.4, -2.93, 32.96], [-5.36, -4.83, 31.79], [-5.37, -4.83, 29.35], [-6.41, -2.94, 28.17], [-6.41, -6.73, 49.04], [-5.36, -8.63, 47.88], [-5.36, -8.63, 45.44], [-6.41, -6.73, 44.28], [-5.36, -8.64, 41.0], [-6.41, -6.73, 39.83], [-6.41, -6.73, 37.4], [-5.36, -8.63, 36.24], [-6.4, -6.73, 32.96], [-5.35, -8.63, 31.8], [-5.35, -8.63, 29.37], [-6.4, -6.75, 28.2]], "largest_force_eV_per_A": 0.016}, "notes_on_the_results": {"warnings": ["In r²SCAN's narrower gaps the two crystals' bands overlap, so charge that passes between them may make the offsets too small."]}, "run_times": ["structure search with the learned potential PET-MAD and D3 (156 atoms): 532 s on 16 vCPUs (AMD EPYC).", "r²SCAN+rVV10 potentials and edges of a bulk crystal in our DFT code, 2 runs (6 to 8 atoms): 6 to 7 s each on 16 vCPUs (Intel Xeon).", "HSE06 band edges of a bulk crystal in our DFT code, 2 runs (6 to 8 atoms): 5 to 7 s each on 16 vCPUs (AMD EPYC).", "r²SCAN+rVV10 relaxation of a slab in our DFT code, 3 runs (60 to 156 atoms): 69 to 665 s each on 16 vCPUs (AMD EPYC).", "r²SCAN+rVV10 single point of a slab in our DFT code, 3 runs (60 to 156 atoms): 37 to 185 s each on 16 vCPUs (AMD EPYC)."]}